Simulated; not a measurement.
{"series": "Pd at the Σ3 (112)[1-10] symmetric tilt boundary of fcc metals", "what_changes": "the host", "about": "These values are gathered from the members' own records, and the series may have further members that aren't given here. A pair of members is compared in the methods that have both. The methods disagree on it if two put it in opposite orders, each by more than any stated margin, and it's otherwise too close to tell if one is within that margin. Signs are counted likewise. A percentage is null where the mean size is within the margin. Agreement between methods doesn't show that they're right.", "quantities": [{"quantity": "segregation energy, in eV: the guest's lowest form at the boundary less its lowest in the bulk, so negative where it's bound", "methods_and_checks": ["r²SCAN relaxations, from a learned potential's search, with the other methods as single points on those structures, scaled to their own lattices. They're at 0 K, with one guest in a small periodic cell. In our tests on 14 cases in metals, twice the area moved the lowest segregation energy by 0.04 eV on average (6% of the mean size, and at most 0.20 eV), and the change in the work of separation by 0.05 eV on average (5% of the mean size, and at most 0.39 eV). Harder searches on other potentials found a form over 0.05 eV lower, in the bulk or at the boundary, in none of 40 random cases, and on the faces in 1 of 40. This sort missed its lab check, of segregation energies in metals. Differences between guests' enthalpies in one metal were off by 0.43 eV, or 139% of their measured size. The median of three of our higher-energy boundaries stood for a polycrystal. Ours is the lowest site's energy at 0 K, while a measurement is made hot, and averages over many sites."], "members": [{"member": "Cu", "r²SCAN": -0.14, "PBEsol": -0.13, "RPBE": -0.1}, {"member": "Rh", "r²SCAN": -0.19, "PBEsol": -0.18, "RPBE": -0.18}], "agreement": {"margin": 0.05, "all methods": {"on_each_member's_sign": {"agree": 2, "disagree": 0}, "on_each_pair's_order": {"agree": 0, "disagree": 0, "too_close_to_tell": 1}}, "PBEsol against r²SCAN": {"on_each_member's_sign": {"agree": 2, "disagree": 0}, "on_each_pair's_order": {"agree": 0, "disagree": 0, "too_close_to_tell": 1}, "mean_difference": 0.01, "mean_absolute_difference_as_percent_of_the_mean_size": 6.1, "mean_absolute_difference_in_changes_between_members_as_percent_of_their_mean_size": null}, "RPBE against r²SCAN": {"on_each_member's_sign": {"agree": 2, "disagree": 0}, "on_each_pair's_order": {"agree": 0, "disagree": 0, "too_close_to_tell": 1}, "mean_difference": 0.025, "mean_absolute_difference_as_percent_of_the_mean_size": 15.2, "mean_absolute_difference_in_changes_between_members_as_percent_of_their_mean_size": null}}}, {"quantity": "change in the ideal work of separation, in eV for each guest, when the boundary is parted into two free faces, with the guest in its lowest form on or just under either face", "methods_and_checks": ["r²SCAN relaxations, from a learned potential's search, with the other methods as single points on those structures, scaled to their own lattices. They're at 0 K, with one guest in a small periodic cell. In our tests on 14 cases in metals, twice the area moved the lowest segregation energy by 0.04 eV on average (6% of the mean size, and at most 0.20 eV), and the change in the work of separation by 0.05 eV on average (5% of the mean size, and at most 0.39 eV). Harder searches on other potentials found a form over 0.05 eV lower, in the bulk or at the boundary, in none of 40 random cases, and on the faces in 1 of 40. This sort passed its lab check, of the sign of a guest's effect on cohesion in metals. Most of those measurements are loose, and the size of the change is unchecked."], "members": [{"member": "Cu", "r²SCAN": 0.0, "PBEsol": 0.02, "RPBE": 0.01}, {"member": "Rh", "r²SCAN": -0.5, "PBEsol": -0.51, "RPBE": -0.5}], "agreement": {"margin": 0.05, "all methods": {"on_each_member's_sign": {"agree": 1, "disagree": 0, "too_close_to_tell": 1}, "on_each_pair's_order": {"agree": 1, "disagree": 0}}, "PBEsol against r²SCAN": {"on_each_member's_sign": {"agree": 1, "disagree": 0, "too_close_to_tell": 1}, "on_each_pair's_order": {"agree": 1, "disagree": 0}, "mean_difference": 0.005, "mean_absolute_difference_as_percent_of_the_mean_size": 6.0, "mean_absolute_difference_in_changes_between_members_as_percent_of_their_mean_size": 6.0}, "RPBE against r²SCAN": {"on_each_member's_sign": {"agree": 1, "disagree": 0, "too_close_to_tell": 1}, "on_each_pair's_order": {"agree": 1, "disagree": 0}, "mean_difference": 0.005, "mean_absolute_difference_as_percent_of_the_mean_size": 2.0, "mean_absolute_difference_in_changes_between_members_as_percent_of_their_mean_size": 2.0}}}]}